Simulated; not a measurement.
{"series": "Guests on Sn's site in Zn2SnO4 (P4_122)", "what_changes": "the guest", "about": "These values are gathered from the members' own records, and the series may have further members that aren't given here. A pair of members is compared in the methods that have both. The methods disagree on it if two put it in opposite orders, each by more than any stated margin, and it's otherwise too close to tell if one is within that margin. Signs are counted likewise. A percentage is null where the mean size is within the margin. Agreement between methods doesn't show that they're right.", "quantities": [{"quantity": "the donor level, at which it stops being positive, in eV below the conduction-band bottom", "methods_and_checks": ["Each member is one guest atom in a supercell at one k-point, corrected for the cell's size, and usually by a larger cell in r²SCAN, which in narrow gaps has four. With VASP its structures were searched for in PBEsol and relaxed in r²SCAN, with rVV10 where that is named. The hybrids HSE06 and DD-RSH-CAM, in our DFT code, start mainly from those and from each other's, and r²SCAN's levels are set against HSE06's band edges, so the three aren't independent. Spin–orbit coupling is left out. Where an element has several sites, members may be on different ones. A value that isn't settled is left out, and the members' own records have further doubts. On 104 measured levels r²SCAN was 14% of the gap off on average, which passed our mark. It missed on 3d metals on a site and in Ge. On 105 measured levels HSE06 was 13% of the gap off on average, which passed our mark. It missed on 3d metals on a site, on interstitials and in Ge. On 98 measured levels DD-RSH-CAM was 16% of the gap off on average, which passed our mark. It missed on 3d metals on a site, on interstitials, in Ge, on single acceptors, on interstitial hydrogen and on 3d metals. The tests of the method as it's run here weren't blind: the calculation, and our rules for which values count, were refined after results on those cases had been seen, though nothing was fitted to them. In earlier blind tests against measurement, all three passed our mark on hydrogen and missed it on single donors, and r²SCAN passed it on 3d metals and missed it on single acceptors. A level in the gap is never negative, so the tally of signs says nothing here."], "members": [{"member": "B", "note": "It is (+2/0) in DD-RSH-CAM. It isn't settled in r²SCAN. It has no larger supercell.", "HSE06": 2.11, "DD-RSH-CAM": 2.78}, {"member": "C", "note": "None is counted, though there may be one, in r²SCAN. It isn't settled in HSE06 and DD-RSH-CAM. It has no larger supercell."}, {"member": "Na", "note": "None is counted, though there may be one, in r²SCAN and HSE06. It was also given starting structures that our other runs suggested, which other members may have lacked.", "DD-RSH-CAM": 3.11}, {"member": "Mg", "note": "None is counted, though there may be one, in r²SCAN.", "HSE06": 2.23, "DD-RSH-CAM": 2.51}, {"member": "Al", "note": "It is (+1/−1) in HSE06 and DD-RSH-CAM.", "r²SCAN": 2.74, "HSE06": 2.29, "DD-RSH-CAM": 2.63}, {"member": "Si", "note": "None is counted, though there may be one, in r²SCAN. It isn't settled in HSE06 and DD-RSH-CAM."}, {"member": "P", "note": "A hydrogen-like model gives it in each method.", "r²SCAN": 0.03, "HSE06": 0.03, "DD-RSH-CAM": 0.03}, {"member": "Ca", "note": "None is counted, though there may be one, in r²SCAN.", "HSE06": 2.08, "DD-RSH-CAM": 2.37}, {"member": "Sc", "note": "It is (+1/−1) in HSE06 and DD-RSH-CAM. It isn't settled in r²SCAN.", "HSE06": 2.41, "DD-RSH-CAM": 2.77}, {"member": "Ti", "note": "None was found in r²SCAN. It isn't settled in HSE06 and DD-RSH-CAM."}, {"member": "Cr", "r²SCAN": 2.01, "HSE06": 2.57, "DD-RSH-CAM": 3.27}, {"member": "Mn", "note": "It is (+3/0) in r²SCAN. It isn't settled in DD-RSH-CAM. It has no larger supercell.", "r²SCAN": 3.18, "HSE06": 3.1}, {"member": "Co", "note": "It isn't settled in HSE06.", "r²SCAN": 2.31, "DD-RSH-CAM": 3.02}, {"member": "Ni", "note": "It is (+2/0) in r²SCAN and HSE06.", "r²SCAN": 2.89, "HSE06": 2.77, "DD-RSH-CAM": 2.99}, {"member": "Ga", "note": "It is (+1/−1) in HSE06 and DD-RSH-CAM. It isn't settled in r²SCAN.", "HSE06": 2.4, "DD-RSH-CAM": 2.75}, {"member": "Ge", "note": "None was found in r²SCAN. It isn't settled in HSE06 and DD-RSH-CAM."}, {"member": "As", "note": "It is (+1/−1) in DD-RSH-CAM. A hydrogen-like model gives it in HSE06. It isn't settled in r²SCAN.", "HSE06": 0.03, "DD-RSH-CAM": 0.16}, {"member": "Sr", "note": "None is counted, though there may be one, in r²SCAN. It isn't settled in HSE06 and DD-RSH-CAM. In DD-RSH-CAM a state came from a start with a further trapped hole, which r²SCAN wasn't given."}, {"member": "Y", "note": "It is (+1/−1) in HSE06 and DD-RSH-CAM. It isn't settled in r²SCAN.", "HSE06": 2.51, "DD-RSH-CAM": 2.88}, {"member": "Zr", "note": "None was found in r²SCAN. It isn't settled in HSE06 and DD-RSH-CAM."}, {"member": "Ru", "note": "It has no larger supercell.", "r²SCAN": 1.23, "HSE06": 1.59, "DD-RSH-CAM": 2.14}, {"member": "Pd", "r²SCAN": 2.39, "HSE06": 3.03, "DD-RSH-CAM": 3.31}, {"member": "Ag", "r²SCAN": 2.0, "HSE06": 2.33, "DD-RSH-CAM": 3.05}, {"member": "In", "note": "It is (+1/−1) in HSE06. It isn't settled in r²SCAN.", "HSE06": 2.59, "DD-RSH-CAM": 3.06}, {"member": "Sb", "note": "A hydrogen-like model gives it in each method.", "r²SCAN": 0.03, "HSE06": 0.03, "DD-RSH-CAM": 0.03}, {"member": "Ba", "note": "It is (+1/−1) in HSE06. It is (+2/0) in DD-RSH-CAM. It isn't settled in r²SCAN.", "HSE06": 2.0, "DD-RSH-CAM": 2.84}, {"member": "La", "note": "It isn't settled in r²SCAN.", "HSE06": 2.57, "DD-RSH-CAM": 2.98}, {"member": "Ce", "note": "None was found in r²SCAN. It isn't settled in HSE06 and DD-RSH-CAM."}, {"member": "Gd", "note": "It is (+1/−1) in HSE06. It isn't settled in r²SCAN. Its 4f electrons are held in the core.", "HSE06": 2.53, "DD-RSH-CAM": 2.93}, {"member": "Er", "note": "It is (+1/−1) in HSE06. It isn't settled in r²SCAN. Its 4f electrons are held in the core.", "HSE06": 2.53, "DD-RSH-CAM": 2.91}, {"member": "Hf", "note": "None was found in r²SCAN. It isn't settled in HSE06 and DD-RSH-CAM."}, {"member": "Re", "r²SCAN": 0.82, "HSE06": 0.88, "DD-RSH-CAM": 1.59}, {"member": "Ir", "r²SCAN": 1.53, "HSE06": 1.78, "DD-RSH-CAM": 2.34}, {"member": "Pt", "r²SCAN": 2.19, "HSE06": 2.68, "DD-RSH-CAM": 3.19}, {"member": "Pb", "note": "None was found in r²SCAN. It isn't settled in HSE06 and DD-RSH-CAM."}, {"member": "Bi", "note": "It is (+1/−1) in DD-RSH-CAM.", "r²SCAN": 0.99, "HSE06": 0.81, "DD-RSH-CAM": 1.06}], "agreement": {"margin": 0.05, "all methods": {"on_each_member's_sign": {"agree": 23, "disagree": 0, "too_close_to_tell": 3}, "on_each_pair's_order": {"agree": 247, "disagree": 28, "too_close_to_tell": 25}}, "HSE06 against DD-RSH-CAM": {"on_each_member's_sign": {"agree": 21, "disagree": 0, "too_close_to_tell": 3}, "on_each_pair's_order": {"agree": 234, "disagree": 19, "too_close_to_tell": 23}, "mean_difference": -0.408, "mean_absolute_difference_as_percent_of_the_mean_size": 17.3, "mean_absolute_difference_in_changes_between_members_as_percent_of_their_mean_size": 24.6}, "r²SCAN against DD-RSH-CAM": {"on_each_member's_sign": {"agree": 11, "disagree": 0, "too_close_to_tell": 2}, "on_each_pair's_order": {"agree": 60, "disagree": 13, "too_close_to_tell": 5}, "mean_difference": -0.576, "mean_absolute_difference_as_percent_of_the_mean_size": 26.9, "mean_absolute_difference_in_changes_between_members_as_percent_of_their_mean_size": 42.5}}}, {"quantity": "the acceptor level, at which it turns negative, in eV above the valence-band top", "methods_and_checks": ["Each member is one guest atom in a supercell at one k-point, corrected for the cell's size, and usually by a larger cell in r²SCAN, which in narrow gaps has four. With VASP its structures were searched for in PBEsol and relaxed in r²SCAN, with rVV10 where that is named. The hybrids HSE06 and DD-RSH-CAM, in our DFT code, start mainly from those and from each other's, and r²SCAN's levels are set against HSE06's band edges, so the three aren't independent. Spin–orbit coupling is left out. Where an element has several sites, members may be on different ones. A value that isn't settled is left out, and the members' own records have further doubts. On 104 measured levels r²SCAN was 14% of the gap off on average, which passed our mark. It missed on 3d metals on a site and in Ge. On 105 measured levels HSE06 was 13% of the gap off on average, which passed our mark. It missed on 3d metals on a site, on interstitials and in Ge. On 98 measured levels DD-RSH-CAM was 16% of the gap off on average, which passed our mark. It missed on 3d metals on a site, on interstitials, in Ge, on single acceptors, on interstitial hydrogen and on 3d metals. The tests of the method as it's run here weren't blind: the calculation, and our rules for which values count, were refined after results on those cases had been seen, though nothing was fitted to them. In earlier blind tests against measurement, all three passed our mark on hydrogen and missed it on single donors, and r²SCAN passed it on 3d metals and missed it on single acceptors. A level in the gap is never negative, so the tally of signs says nothing here."], "members": [{"member": "B", "note": "It rests on a trapped carrier's orbital in r²SCAN. It has no larger supercell.", "r²SCAN": 1.45, "HSE06": 1.24, "DD-RSH-CAM": 2.6}, {"member": "C", "note": "None is counted, though there may be one, in r²SCAN. It isn't settled in HSE06 and DD-RSH-CAM. It has no larger supercell."}, {"member": "Na", "note": "It was also given starting structures that our other runs suggested, which other members may have lacked.", "r²SCAN": 1.63, "HSE06": 1.78, "DD-RSH-CAM": 3.01}, {"member": "Mg", "note": "It is (0/−2) in HSE06 and DD-RSH-CAM.", "r²SCAN": 1.21, "HSE06": 1.6, "DD-RSH-CAM": 2.73}, {"member": "Al", "note": "It is (+1/−1) in HSE06 and DD-RSH-CAM.", "r²SCAN": 1.26, "HSE06": 1.02, "DD-RSH-CAM": 2.15}, {"member": "Si", "note": "None is counted, though there may be one, in r²SCAN. It isn't settled in HSE06 and DD-RSH-CAM."}, {"member": "P", "note": "None was found in each method."}, {"member": "Ca", "note": "It is (0/−2) in HSE06. None is counted, though there may be one, in r²SCAN.", "HSE06": 1.44, "DD-RSH-CAM": 2.53}, {"member": "Sc", "note": "It is (+1/−1) in HSE06 and DD-RSH-CAM. It rests on a trapped carrier's orbital in r²SCAN.", "r²SCAN": 0.94, "HSE06": 0.91, "DD-RSH-CAM": 2.0}, {"member": "Ti", "note": "None was found in r²SCAN. It isn't settled in HSE06 and DD-RSH-CAM."}, {"member": "Cr", "r²SCAN": 2.21, "HSE06": 1.78, "DD-RSH-CAM": 2.13}, {"member": "Mn", "note": "It isn't settled in DD-RSH-CAM. It has no larger supercell.", "r²SCAN": 3.18, "HSE06": 2.67}, {"member": "Co", "r²SCAN": 1.99, "HSE06": 1.59, "DD-RSH-CAM": 2.03}, {"member": "Ni", "r²SCAN": 2.25, "HSE06": 1.7, "DD-RSH-CAM": 2.03}, {"member": "Ga", "note": "It is (+1/−1) in HSE06 and DD-RSH-CAM.", "r²SCAN": 1.2, "HSE06": 0.91, "DD-RSH-CAM": 2.03}, {"member": "Ge", "note": "None was found in r²SCAN. It isn't settled in HSE06 and DD-RSH-CAM."}, {"member": "As", "note": "It is (+1/−1) in DD-RSH-CAM. None is counted, though there may be one, in r²SCAN and HSE06.", "DD-RSH-CAM": 4.62}, {"member": "Sr", "note": "It isn't settled in r²SCAN. In DD-RSH-CAM a state came from a start with a further trapped hole, which r²SCAN wasn't given.", "HSE06": 1.32, "DD-RSH-CAM": 2.45}, {"member": "Y", "note": "It is (+1/−1) in HSE06 and DD-RSH-CAM. It rests on a trapped carrier's orbital in r²SCAN.", "r²SCAN": 0.95, "HSE06": 0.8, "DD-RSH-CAM": 1.89}, {"member": "Zr", "note": "None was found in r²SCAN. It isn't settled in HSE06 and DD-RSH-CAM."}, {"member": "Ru", "note": "It has no larger supercell.", "r²SCAN": 3.23, "HSE06": 3.06, "DD-RSH-CAM": 4.03}, {"member": "Pd", "r²SCAN": 3.1, "HSE06": 2.94, "DD-RSH-CAM": 3.72}, {"member": "Ag", "r²SCAN": 1.9, "HSE06": 1.61, "DD-RSH-CAM": 2.25}, {"member": "In", "note": "It is (+1/−1) in HSE06. It rests on a trapped carrier's orbital in r²SCAN.", "r²SCAN": 0.96, "HSE06": 0.72, "DD-RSH-CAM": 1.9}, {"member": "Sb", "note": "None is counted, though there may be one, in each method."}, {"member": "Ba", "note": "It is (+1/−1) in HSE06. It isn't settled in r²SCAN.", "HSE06": 1.31, "DD-RSH-CAM": 2.63}, {"member": "La", "note": "It rests on a trapped carrier's orbital in r²SCAN.", "r²SCAN": 0.98, "HSE06": 0.8, "DD-RSH-CAM": 2.02}, {"member": "Ce", "note": "None was found in r²SCAN. It isn't settled in HSE06 and DD-RSH-CAM."}, {"member": "Gd", "note": "It is (+1/−1) in HSE06. It rests on a trapped carrier's orbital in r²SCAN. Its 4f electrons are held in the core.", "r²SCAN": 0.95, "HSE06": 0.78, "DD-RSH-CAM": 1.9}, {"member": "Er", "note": "It is (+1/−1) in HSE06. It rests on a trapped carrier's orbital in r²SCAN. Its 4f electrons are held in the core.", "r²SCAN": 0.94, "HSE06": 0.78, "DD-RSH-CAM": 1.88}, {"member": "Hf", "note": "None was found in r²SCAN. It isn't settled in HSE06 and DD-RSH-CAM."}, {"member": "W", "note": "None is counted, though there may be one, in each method."}, {"member": "Re", "note": "None was found in each method."}, {"member": "Ir", "r²SCAN": 2.91, "HSE06": 2.85, "DD-RSH-CAM": 3.79}, {"member": "Pt", "note": "None was found in each method."}, {"member": "Pb", "note": "None was found in r²SCAN. It isn't settled in HSE06 and DD-RSH-CAM."}, {"member": "Bi", "note": "It is (+1/−1) in DD-RSH-CAM.", "r²SCAN": 2.55, "HSE06": 2.56, "DD-RSH-CAM": 3.72}], "agreement": {"margin": 0.05, "all methods": {"on_each_member's_sign": {"agree": 23, "disagree": 0}, "on_each_pair's_order": {"agree": 182, "disagree": 36, "too_close_to_tell": 32}}, "DD-RSH-CAM against HSE06": {"on_each_member's_sign": {"agree": 22, "disagree": 0}, "on_each_pair's_order": {"agree": 178, "disagree": 26, "too_close_to_tell": 27}, "mean_difference": 0.996, "mean_absolute_difference_as_percent_of_the_mean_size": 65.4, "mean_absolute_difference_in_changes_between_members_as_percent_of_their_mean_size": 38.2}, "r²SCAN against HSE06": {"on_each_member's_sign": {"agree": 20, "disagree": 0}, "on_each_pair's_order": {"agree": 160, "disagree": 6, "too_close_to_tell": 24}, "mean_difference": 0.184, "mean_absolute_difference_as_percent_of_the_mean_size": 14.9, "mean_absolute_difference_in_changes_between_members_as_percent_of_their_mean_size": 26.0}}}, {"quantity": "formation energy from the elements at 0 K, with the Fermi level in mid-gap, in eV", "methods_and_checks": ["The guest comes from its element at 0 K, and any atom that it replaces returns to its own, so no compound limits their chemical potentials. The Fermi level is in the middle of HSE06's gap, and each method has its own lowest charge there. The elements have r²SCAN's structures and magnetic orders in each method, but for weak moments and moves worth under 0.05 eV, and any change that r²SCAN found in a larger supercell is added in each. Unless it's noted otherwise, the r²SCAN and rev-vdW-DF2 values are VASP's, shifted by our DFT code's difference from it on single points in r²SCAN. The HSE06 value comes from the same code and supercells as its levels, with no dispersion forces. The rev-vdW-DF2 value comes from single points in VASP on r²SCAN's structures and spins, at each charge within 0.5 eV of the lowest in r²SCAN. HSE06's and rev-vdW-DF2's formation energies haven't been checked against measurements."], "members": [{"member": "B", "note": "It has no larger supercell.", "r²SCAN": 1.22, "HSE06": 0.93, "rev-vdW-DF2": 1.0}, {"member": "C", "note": "It has no larger supercell.", "r²SCAN": 3.65, "rev-vdW-DF2": 3.27}, {"member": "Na", "note": "The charge in mid-gap is −1 in r²SCAN, 0 in HSE06, −1 in rev-vdW-DF2. It was also given starting structures that our other runs suggested, which other members may have lacked.", "r²SCAN": 5.89, "HSE06": 5.67, "rev-vdW-DF2": 5.59}, {"member": "Mg", "note": "The charge in mid-gap is −1 in r²SCAN, −2 in HSE06, −1 in rev-vdW-DF2.", "r²SCAN": 1.21, "HSE06": 1.34, "rev-vdW-DF2": 0.88}, {"member": "Al", "r²SCAN": -2.0, "HSE06": -2.07, "rev-vdW-DF2": -2.16}, {"member": "Si", "r²SCAN": -2.52, "HSE06": -2.75, "rev-vdW-DF2": -2.77}, {"member": "P", "r²SCAN": -0.85, "HSE06": -1.27, "rev-vdW-DF2": -1.2}, {"member": "Ca", "note": "The charge in mid-gap is −1 in r²SCAN, −2 in HSE06, −1 in rev-vdW-DF2.", "r²SCAN": 1.2, "HSE06": 1.33, "rev-vdW-DF2": 0.88}, {"member": "Sc", "note": "HSE06's value rests on elemental Sc, and a hybrid is poorly suited to a metal with partly filled d bands.", "r²SCAN": -3.29, "HSE06": -3.47, "rev-vdW-DF2": -3.23}, {"member": "Ti", "r²SCAN": -4.26, "rev-vdW-DF2": -4.18}, {"member": "Mn", "note": "HSE06's value rests on elemental Mn, and a hybrid is poorly suited to a magnetic metal. It has no larger supercell.", "r²SCAN": -0.6, "HSE06": -0.41, "rev-vdW-DF2": -0.43}, {"member": "Co", "r²SCAN": 2.6, "rev-vdW-DF2": 2.38}, {"member": "Ni", "note": "HSE06's value rests on elemental Ni, and a hybrid is poorly suited to a magnetic metal.", "r²SCAN": 3.09, "HSE06": 3.33, "rev-vdW-DF2": 2.86}, {"member": "Ga", "r²SCAN": 0.87, "HSE06": 0.77, "rev-vdW-DF2": 0.77}, {"member": "Ge", "r²SCAN": 0.06, "rev-vdW-DF2": -0.11}, {"member": "As", "r²SCAN": 0.91, "HSE06": 0.59, "rev-vdW-DF2": 0.64}, {"member": "Sr", "note": "In DD-RSH-CAM a state came from a start with a further trapped hole, which r²SCAN wasn't given.", "r²SCAN": 2.44, "rev-vdW-DF2": 2.29}, {"member": "Y", "note": "HSE06's value rests on elemental Y, and a hybrid is poorly suited to a metal with partly filled d bands.", "r²SCAN": -2.74, "HSE06": -2.82, "rev-vdW-DF2": -2.64}, {"member": "Zr", "r²SCAN": -4.92, "rev-vdW-DF2": -4.7}, {"member": "Ru", "note": "HSE06's value rests on elemental Ru, and a hybrid is poorly suited to a metal with partly filled d bands. It has no larger supercell.", "r²SCAN": 1.98, "HSE06": 1.97, "rev-vdW-DF2": 2.06}, {"member": "Pd", "note": "HSE06's value rests on elemental Pd, and a hybrid is poorly suited to a metal with partly filled d bands.", "r²SCAN": 3.87, "HSE06": 3.91, "rev-vdW-DF2": 3.57}, {"member": "Ag", "note": "The charge in mid-gap is 0 in r²SCAN, −1 in HSE06, 0 in rev-vdW-DF2.", "r²SCAN": 6.38, "HSE06": 7.12, "rev-vdW-DF2": 5.93}, {"member": "In", "r²SCAN": 1.66, "HSE06": 1.79, "rev-vdW-DF2": 1.83}, {"member": "Sb", "r²SCAN": -0.13, "HSE06": -0.23, "rev-vdW-DF2": -0.02}, {"member": "Ba", "r²SCAN": 3.62, "HSE06": 4.05, "rev-vdW-DF2": 3.26}, {"member": "La", "note": "HSE06's value rests on elemental La, and a hybrid is poorly suited to a metal with partly filled d bands.", "r²SCAN": -1.32, "HSE06": -1.32, "rev-vdW-DF2": -1.23}, {"member": "Ce", "r²SCAN": -3.85, "rev-vdW-DF2": -3.63}, {"member": "Gd", "note": "The shift of VASP's values is 0.39 eV upwards. The 4f electrons of Gd are held in the core, in the metal too, which may move all these values alike by some tenths of an eV. Its 4f electrons are held in the core.", "r²SCAN": -2.16, "HSE06": -2.16, "rev-vdW-DF2": -1.98}, {"member": "Er", "note": "The shift of VASP's values is 0.46 eV upwards. The 4f electrons of Er are held in the core, in the metal too, which may move all these values alike by some tenths of an eV. Its 4f electrons are held in the core.", "r²SCAN": -2.69, "HSE06": -2.65, "rev-vdW-DF2": -2.49}, {"member": "Hf", "note": "The shift of VASP's values is 0.32 eV upwards.", "r²SCAN": -5.2, "rev-vdW-DF2": -4.92}, {"member": "W", "note": "HSE06's value rests on elemental W, and a hybrid is poorly suited to a metal with partly filled d bands. The shift of VASP's values is 0.37 eV downwards.", "r²SCAN": -2.53, "HSE06": -2.43, "rev-vdW-DF2": -2.63}, {"member": "Re", "note": "HSE06's value rests on elemental Re, and a hybrid is poorly suited to a metal with partly filled d bands. The shift of VASP's values is 0.49 eV downwards.", "r²SCAN": 0.27, "HSE06": 0.35, "rev-vdW-DF2": 0.09}, {"member": "Ir", "note": "The charge in mid-gap is +1 in r²SCAN, 0 in HSE06, +1 in rev-vdW-DF2. HSE06's value rests on elemental Ir, and a hybrid is poorly suited to a metal with partly filled d bands.", "r²SCAN": 3.16, "HSE06": 3.02, "rev-vdW-DF2": 2.95}, {"member": "Pt", "note": "HSE06's value rests on elemental Pt, and a hybrid is poorly suited to a metal with partly filled d bands.", "r²SCAN": 3.43, "HSE06": 3.21, "rev-vdW-DF2": 3.22}, {"member": "Pb", "r²SCAN": 2.83, "rev-vdW-DF2": 2.77}, {"member": "Bi", "r²SCAN": 2.5, "HSE06": 2.61, "rev-vdW-DF2": 2.33}], "agreement": {"margin": 0.1, "all methods": {"on_each_member's_sign": {"agree": 33, "disagree": 0, "too_close_to_tell": 3}, "on_each_pair's_order": {"agree": 607, "disagree": 8, "too_close_to_tell": 15}}, "rev-vdW-DF2 against r²SCAN": {"on_each_member's_sign": {"agree": 33, "disagree": 0, "too_close_to_tell": 3}, "on_each_pair's_order": {"agree": 609, "disagree": 4, "too_close_to_tell": 17}, "mean_difference": -0.0981, "mean_absolute_difference_as_percent_of_the_mean_size": 8.1, "mean_absolute_difference_in_changes_between_members_as_percent_of_their_mean_size": 6.9}, "HSE06 against r²SCAN": {"on_each_member's_sign": {"agree": 27, "disagree": 0}, "on_each_pair's_order": {"agree": 338, "disagree": 2, "too_close_to_tell": 11}, "mean_difference": -0.000741, "mean_absolute_difference_as_percent_of_the_mean_size": 7.6, "mean_absolute_difference_in_changes_between_members_as_percent_of_their_mean_size": 8.4}}}, {"quantity": "its charge with the Fermi level in mid-gap", "methods_and_checks": ["Each member is one guest atom in a supercell at one k-point, corrected for the cell's size, and usually by a larger cell in r²SCAN, which in narrow gaps has four. With VASP its structures were searched for in PBEsol and relaxed in r²SCAN, with rVV10 where that is named. The hybrids HSE06 and DD-RSH-CAM, in our DFT code, start mainly from those and from each other's, and r²SCAN's levels are set against HSE06's band edges, so the three aren't independent. Spin–orbit coupling is left out. Where an element has several sites, members may be on different ones. A value that isn't settled is left out, and the members' own records have further doubts. On 104 measured levels r²SCAN was 14% of the gap off on average, which passed our mark. It missed on 3d metals on a site and in Ge. On 105 measured levels HSE06 was 13% of the gap off on average, which passed our mark. It missed on 3d metals on a site, on interstitials and in Ge. On 98 measured levels DD-RSH-CAM was 16% of the gap off on average, which passed our mark. It missed on 3d metals on a site, on interstitials, in Ge, on single acceptors, on interstitial hydrogen and on 3d metals. The tests of the method as it's run here weren't blind: the calculation, and our rules for which values count, were refined after results on those cases had been seen, though nothing was fitted to them. In earlier blind tests against measurement, all three passed our mark on hydrogen and missed it on single donors, and r²SCAN passed it on 3d metals and missed it on single acceptors. In the tallies, a charge of 0 or two equal charges count as too close to tell."], "members": [{"member": "B", "note": "It has no larger supercell.", "r²SCAN": -1.0, "HSE06": -1.0, "DD-RSH-CAM": 0.0}, {"member": "C", "note": "It has no larger supercell.", "r²SCAN": 0.0}, {"member": "Na", "note": "It was also given starting structures that our other runs suggested, which other members may have lacked.", "r²SCAN": -1.0, "HSE06": 0.0, "DD-RSH-CAM": 0.0}, {"member": "Mg", "r²SCAN": -1.0, "HSE06": -2.0, "DD-RSH-CAM": 0.0}, {"member": "Al", "r²SCAN": -1.0, "HSE06": -1.0, "DD-RSH-CAM": -1.0}, {"member": "Si", "r²SCAN": 0.0, "HSE06": 0.0}, {"member": "P", "r²SCAN": 1.0, "HSE06": 1.0, "DD-RSH-CAM": 1.0}, {"member": "Ca", "r²SCAN": -1.0, "HSE06": -2.0, "DD-RSH-CAM": 1.0}, {"member": "Sc", "r²SCAN": -1.0, "HSE06": -1.0, "DD-RSH-CAM": -1.0}, {"member": "Ti", "r²SCAN": 0.0, "DD-RSH-CAM": 0.0}, {"member": "Mn", "note": "It has no larger supercell.", "r²SCAN": 0.0, "HSE06": 0.0}, {"member": "Co", "r²SCAN": 0.0}, {"member": "Ni", "r²SCAN": 0.0, "HSE06": 0.0, "DD-RSH-CAM": -1.0}, {"member": "Ga", "r²SCAN": -1.0, "HSE06": -1.0, "DD-RSH-CAM": -1.0}, {"member": "Ge", "r²SCAN": 0.0, "DD-RSH-CAM": 0.0}, {"member": "As", "r²SCAN": 1.0, "HSE06": 1.0, "DD-RSH-CAM": 1.0}, {"member": "Sr", "note": "In DD-RSH-CAM a state came from a start with a further trapped hole, which r²SCAN wasn't given.", "r²SCAN": -2.0}, {"member": "Y", "r²SCAN": -1.0, "HSE06": -1.0, "DD-RSH-CAM": -1.0}, {"member": "Zr", "r²SCAN": 0.0, "DD-RSH-CAM": 0.0}, {"member": "Ru", "note": "It has no larger supercell.", "r²SCAN": 1.0, "HSE06": 1.0, "DD-RSH-CAM": 1.0}, {"member": "Pd", "r²SCAN": 0.0, "HSE06": 0.0, "DD-RSH-CAM": 0.0}, {"member": "Ag", "r²SCAN": 0.0, "HSE06": -1.0, "DD-RSH-CAM": -1.0}, {"member": "In", "r²SCAN": -1.0, "HSE06": -1.0, "DD-RSH-CAM": -1.0}, {"member": "Sb", "r²SCAN": 1.0, "HSE06": 1.0, "DD-RSH-CAM": 1.0}, {"member": "Ba", "r²SCAN": -1.0, "HSE06": -1.0, "DD-RSH-CAM": 0.0}, {"member": "La", "r²SCAN": -1.0, "HSE06": -1.0, "DD-RSH-CAM": -1.0}, {"member": "Ce", "r²SCAN": 0.0, "DD-RSH-CAM": 0.0}, {"member": "Gd", "note": "Its 4f electrons are held in the core.", "r²SCAN": -1.0, "HSE06": -1.0, "DD-RSH-CAM": -1.0}, {"member": "Er", "note": "Its 4f electrons are held in the core.", "r²SCAN": -1.0, "HSE06": -1.0, "DD-RSH-CAM": -1.0}, {"member": "Hf", "r²SCAN": 0.0, "DD-RSH-CAM": 0.0}, {"member": "W", "r²SCAN": 2.0, "HSE06": 2.0, "DD-RSH-CAM": 2.0}, {"member": "Re", "r²SCAN": 2.0, "HSE06": 2.0, "DD-RSH-CAM": 2.0}, {"member": "Ir", "r²SCAN": 1.0, "HSE06": 0.0, "DD-RSH-CAM": 1.0}, {"member": "Pt", "r²SCAN": 0.0, "HSE06": 0.0, "DD-RSH-CAM": 0.0}, {"member": "Pb", "r²SCAN": 0.0, "DD-RSH-CAM": 0.0}, {"member": "Bi", "r²SCAN": 1.0, "HSE06": 1.0, "DD-RSH-CAM": 1.0}], "agreement": {"all methods": {"on_each_member's_sign": {"agree": 15, "disagree": 1, "too_close_to_tell": 17}, "on_each_pair's_order": {"agree": 288, "disagree": 37, "too_close_to_tell": 191}}, "DD-RSH-CAM against r²SCAN": {"on_each_member's_sign": {"agree": 16, "disagree": 1, "too_close_to_tell": 14}, "on_each_pair's_order": {"agree": 254, "disagree": 18, "too_close_to_tell": 193}, "mean_difference": 0.129, "mean_absolute_difference_as_percent_of_the_mean_size": 34.8, "mean_absolute_difference_in_changes_between_members_as_percent_of_their_mean_size": 45.8}, "HSE06 against r²SCAN": {"on_each_member's_sign": {"agree": 19, "disagree": 0, "too_close_to_tell": 8}, "on_each_pair's_order": {"agree": 220, "disagree": 1, "too_close_to_tell": 130}, "mean_difference": -0.111, "mean_absolute_difference_as_percent_of_the_mean_size": 21.7, "mean_absolute_difference_in_changes_between_members_as_percent_of_their_mean_size": 30.7}}}, {"quantity": "the distance from the guest to its nearest atom at that charge, in Å", "methods_and_checks": ["It is VASP's, in the first supercell, after a search in PBEsol, and wasn't checked against measurement. Each functional relaxes from the last one's structure, and stops once it's predicted to gain under 8 meV more (16 in r²SCAN, after its first step), so distances may be a few hundredths of an Å off its own minimum, or still the last one's."], "members": [{"member": "B", "note": "It has no larger supercell.", "r²SCAN": 1.38}, {"member": "C", "note": "It has no larger supercell.", "r²SCAN": 1.28}, {"member": "Na", "note": "It was also given starting structures that our other runs suggested, which other members may have lacked.", "r²SCAN": 2.17}, {"member": "Mg", "r²SCAN": 2.06}, {"member": "Al", "r²SCAN": 1.89}, {"member": "Si", "r²SCAN": 1.79}, {"member": "P", "r²SCAN": 1.71}, {"member": "Ca", "r²SCAN": 2.25}, {"member": "Sc", "r²SCAN": 2.05}, {"member": "Ti", "r²SCAN": 1.88}, {"member": "Mn", "note": "It has no larger supercell.", "r²SCAN": 1.89}, {"member": "Co", "r²SCAN": 1.87}, {"member": "Ni", "r²SCAN": 1.9}, {"member": "Ga", "r²SCAN": 1.96}, {"member": "Ge", "r²SCAN": 1.89}, {"member": "As", "r²SCAN": 1.83}, {"member": "Sr", "note": "In DD-RSH-CAM a state came from a start with a further trapped hole, which r²SCAN wasn't given.", "r²SCAN": 2.33}, {"member": "Y", "r²SCAN": 2.18}, {"member": "Zr", "r²SCAN": 2.04}, {"member": "Ru", "note": "It has no larger supercell.", "r²SCAN": 1.93}, {"member": "Pd", "r²SCAN": 2.01}, {"member": "Ag", "r²SCAN": 2.03}, {"member": "In", "r²SCAN": 2.1}, {"member": "Sb", "r²SCAN": 1.96}, {"member": "Ba", "r²SCAN": 2.35}, {"member": "La", "r²SCAN": 2.26}, {"member": "Ce", "r²SCAN": 2.15}, {"member": "Gd", "note": "Its 4f electrons are held in the core.", "r²SCAN": 2.18}, {"member": "Er", "note": "Its 4f electrons are held in the core.", "r²SCAN": 2.15}, {"member": "Hf", "r²SCAN": 2.02}, {"member": "W", "r²SCAN": 1.84}, {"member": "Re", "r²SCAN": 1.83}, {"member": "Ir", "r²SCAN": 1.96}, {"member": "Pt", "r²SCAN": 2.02}, {"member": "Pb", "r²SCAN": 2.11}, {"member": "Bi", "r²SCAN": 2.08}]}]}